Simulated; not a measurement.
{"material": "Fd-3m La₂Sn₂O₇(100) on I4₁/a CaMoO₄(001)", "family": "junctions of semiconductors and insulators", "design": {"substrate": "CaMoO4", "film": "La2Sn2O7", "fit": 1}, "method": "One abrupt interface between two stoichiometric slabs in vacuum, at 0 K, with the film strained to the substrate. Indices are on the axes of each space group's standard setting. Each crystal was relaxed beforehand in r²SCAN+rVV10 in VASP. The learned potential PET-MAD ranked its faces and endings, and with D3 chose the arrangement, and but for magnetic metals and some other magnets set the film's thinning and inner displacements and each slab's far face, which DFT holds as they are. r²SCAN+rVV10 in our DFT code (PAW, 480 eV, dipole correction) relaxed up to 6 Å on each side of the interface, and the same atoms of each slab alone, for up to three pairs of endings. The values are those of the pair whose joined cell has the lowest energy in that DFT, once their unlike far faces are allowed for. The joined cells have the same atoms, and what one far face costs more than another is taken from single points of the same method, on slabs as wide as one repeat of the ending, which have those far faces, as the potential relaxed them, under the same top. Band edges are those of the unstrained bulk crystals in HSE06, plus any spin–orbit shift, lined up by the atoms' potentials in each slab's middle, and followed to the interface along any field there. The spin–orbit shifts of CaMoO₄ and La₂Sn₂O₇ are from r²SCAN in VASP.", "check_against_measurements": {"summary": "The valence offsets were compared with published measurements on 103 pairs, whatever face was measured, and the conduction offsets on 40, many of them derived from measured gaps. They were 0.91 and 0.93 eV off (root mean square). Half of the valence offsets were within 0.38 eV, but 19 missed by over 1 eV, and the worst by 3.9 eV. Sorted afterwards, those with a face that is said to be made neutral by a partly filled plane, or with a warning of a field, did no better than predicting no change, and those with a gap of over 6 eV were about 1.2 eV off. The work and the dipole are unchecked. About a fifth of the library was added after this comparison: most of its magnets, ordered alloys and semimetals, every crystal of over 24 atoms, and those with Pr, Nd or a noble gas.", "properties": {"valence offset": {"bar": "missed, with a mean error in a change of 0.92 eV, against a bar of 0.35 and 1.76 for predicting no change", "least_change_taken_as_resolved": "0.95 eV"}, "conduction offset": {"bar": "missed, with a mean error in a change of 0.70 eV, against a bar of 0.35 and 1.42 for predicting no change", "least_change_taken_as_resolved": "0.95 eV"}}}, "known_limit": "Our DFT code often warns that a k-mesh, which is shifted off Γ, lacks the crystal's symmetry. For 107 bulk crystals with that warning, the HSE06 gaps were within 0.1 eV of VASP's. Its effect on the slabs is untested.", "warnings": ["Nothing tests how far the two crystals would react in time, or whether this interface could be grown. Other faces, endings or oxygen contents can give very different values."], "caution": "Some of these results are doubtful; see the notes after them.", "substrate": {"formula": "CaMoO4", "space_group": "I4_1/a", "lattice_lengths_A": [5.209, 5.209, 11.305], "face": "(001)", "cells_in_the_ending": 1, "outer_planes_before_relaxing": "O₂, CaMo at 1.0 Å, O₂ at 1.9 Å, O₂ at 2.8 Å", "on_the_relaxed_bare_face": "each element's outermost atom lies at a depth of 0.0 Å for O, 1.0 Å for Mo and 1.0 Å for Ca", "hse06_gap_eV": 4.82, "r2scan_rvv10_gap_without_spin_orbit_coupling_eV": 3.75, "spin_orbit_coupling_included": true, "bare_ionisation_energy_eV": 8.49, "bare_electron_affinity_eV": 3.67}, "film": {"formula": "La2Sn2O7", "space_group": "Fd-3m", "lattice_lengths_A": [10.705, 10.705, 10.705], "face": "(100)", "cells_in_the_ending": 1, "outer_planes_before_relaxing": "O₂, LaSn at 1.3 Å, O at 2.2 Å, O₃ at 2.7 Å (the cut goes through a plane of O₅, and leaves it partly filled, with O₂)", "on_the_relaxed_bare_face": "each element's outermost atom lies at a depth of 0.0 Å for O, 0.9 Å for La and 1.0 Å for Sn", "note": "The lattice lengths are the unstrained crystal's, and the bare levels the strained film's.", "hse06_gap_eV": 4.44, "r2scan_rvv10_gap_without_spin_orbit_coupling_eV": 3.54, "spin_orbit_coupling_included": true, "bare_ionisation_energy_eV": 8.89, "bare_electron_affinity_eV": 4.45}, "fit": "1 cell of La₂Sn₂O₇(100) on 2 of CaMoO₄(001), with [01-1] along [110], in 54.3 Å² and 161 atoms; the film is strained by −2.7% and −2.7% in the plane and +2.5% along its normal", "values": {"valence_offset_eV": -0.74, "conduction_offset_eV": -1.11, "work_of_separation_J_per_m2": 1.15, "shortest_distance_across_A": 2.27, "interface_dipole_eV": -0.33, "alignment": "staggered (type II), with the lower conduction edge in La₂Sn₂O₇ and the higher valence edge in CaMoO₄"}, "standard_errors": {}, "definitions": {"valence_offset_eV": "The film's valence edge less the substrate's.", "conduction_offset_eV": "The film's conduction edge less the substrate's.", "work_of_separation_J_per_m2": "The energy to part the interface into two relaxed slabs, with the film still strained.", "shortest_distance_across_A": "The shortest distance between an atom of the substrate and one of the film.", "interface_dipole_eV": "How far joining raises the film's levels against the substrate's, from where a common vacuum level puts them."}, "search": ["the learned potential PET-MAD, with D3's dispersion, relaxed 64 placings of 3 pairs of endings, and has a work of separation of 1.13 J/m² for this one", "CaMoO₄ ends, before relaxing and in one cell of its face, in O₂, CaMo at 1.0 Å, O₂ at 1.9 Å, O₂ at 2.8 Å", "La₂Sn₂O₇ ends, before relaxing and in one cell of its face, in O₂, LaSn at 1.3 Å, O at 2.2 Å, O₃ at 2.7 Å (the cut goes through a plane of O₅, and leaves it partly filled, with O₂)"], "other_endings": null, "bonding": "shortest distance across 2.27 Å (O–Ca, the film's atom first); contacts within 1.17 times their covalent radii and 0.7 Å of both atoms' shortest: O–Ca 3.7 per nm² at 2.27–2.33 Å, La–O 3.7 per nm² at 2.45–2.52 Å", "structure": {"cell_A": [[5.209, 5.209, 0.0], [-5.209, 5.209, 0.0], [0.0, 0.0, 56.0]], "symbols": "O O Ca Mo O O O O Ca Mo O O O O Ca Mo O O O O Ca Mo O O O O Ca Mo O O O O Ca Mo O O O O Ca Mo O O O O Ca Mo O O O O Ca Mo O O O O Ca Mo O O O O Ca Mo O O O O Ca Mo O O O O Ca Mo O O O O Ca Mo O O O O La Sn O O O O O La La Sn Sn O O O O O O O La La Sn Sn O O O O O O O La La Sn Sn O O O O O O O La La Sn Sn O O O O O O O La La Sn Sn O O O O O O O La La Sn Sn O O O O O La Sn O O", "substrate_atoms": 84, "positions_from_the_learned_potential_A": [[0.88, 4.06, 7.47], [-0.88, 6.37, 7.47], [2.6, 2.6, 8.49], [-0.0, 0.0, 8.44], [3.92, 4.32, 9.34], [-3.93, 6.1, 9.34], [1.26, 3.45, 10.28], [-1.25, 6.97, 10.28], [-2.61, 5.21, 11.22], [-0.0, 2.6, 11.22], [-0.8, 9.06, 12.19], [0.8, 1.36, 12.19], [-1.81, 6.55, 13.1], [1.81, 3.87, 13.1], [0.0, 0.0, 14.07], [2.6, 2.6, 14.07], [1.34, 1.81, 15.04], [-1.34, 8.61, 15.04], [-1.34, 6.01, 15.93], [1.34, 4.41, 15.93], [0.0, 2.6, 16.9], [-2.6, 5.21, 16.9], [-3.4, 6.47, 17.87], [3.4, 3.95, 17.87], [0.8, 3.95, 18.76], [-0.8, 6.47, 18.76], [2.6, 2.6, 19.72], [0.0, 0.0, 19.72], [3.95, 4.41, 20.69], [-3.95, 6.01, 20.69], [1.26, 3.39, 21.6], [-1.27, 7.01, 21.59], [-2.61, 5.2, 22.6], [0.0, 2.6, 22.57], [-0.8, 9.08, 23.51], [0.8, 1.33, 23.53], [-1.76, 6.54, 24.47], [1.8, 3.82, 24.39], [5.07, 5.2, 25.37], [-2.62, 7.78, 25.4], [1.44, 1.59, 26.38], [-1.37, 8.52, 26.36], [0.88, 9.27, 7.47], [-0.88, 1.16, 7.47], [2.6, 7.81, 8.49], [-0.0, 5.21, 8.44], [-1.29, 4.32, 9.34], [1.28, 6.1, 9.34], [1.26, 8.66, 10.28], [-1.25, 1.76, 10.28], [2.6, 5.21, 11.22], [-0.0, 7.81, 11.22], [-0.8, 3.85, 12.19], [0.8, 6.57, 12.19], [3.4, 6.55, 13.1], [-3.4, 3.87, 13.1], [0.0, 5.21, 14.07], [-2.6, 2.6, 14.07], [1.34, 7.01, 15.04], [-1.34, 3.4, 15.04], [3.87, 6.01, 15.93], [-3.87, 4.41, 15.93], [0.0, 7.81, 16.9], [2.6, 5.21, 16.9], [1.81, 6.47, 17.87], [-1.81, 3.95, 17.87], [0.8, 9.16, 18.76], [-0.8, 1.26, 18.76], [-2.6, 2.6, 19.72], [0.0, 5.21, 19.72], [-1.26, 4.41, 20.69], [1.26, 6.01, 20.69], [1.27, 8.62, 21.6], [-1.25, 1.81, 21.59], [2.61, 5.22, 22.55], [-0.0, 7.81, 22.55], [-0.79, 3.89, 23.51], [0.81, 6.56, 23.5], [3.41, 6.62, 24.38], [-3.42, 3.88, 24.54], [0.1, 5.24, 25.33], [-2.55, 2.63, 25.46], [1.38, 7.11, 26.43], [-1.37, 3.63, 26.37], [1.22, 4.49, 48.53], [-1.1, 6.81, 48.53], [2.31, 2.69, 47.67], [0.09, 5.68, 47.48], [1.28, 6.86, 46.28], [3.54, 3.91, 46.16], [-1.46, 6.14, 46.01], [0.56, 4.12, 46.01], [1.04, 1.41, 45.57], [2.45, 5.39, 44.88], [-0.2, 8.04, 44.88], [-2.72, 5.57, 44.6], [-0.01, 2.87, 44.6], [-1.51, 4.07, 43.88], [1.17, 6.75, 43.37], [1.21, 3.72, 43.28], [-4.05, 4.61, 43.42], [-0.97, 1.53, 43.43], [-1.86, 6.79, 43.28], [3.8, 4.17, 42.83], [-2.75, 2.83, 42.02], [-0.09, 5.49, 41.98], [2.52, 2.89, 41.94], [-0.13, 0.25, 41.99], [1.18, 1.56, 41.1], [-1.42, 4.16, 40.61], [-1.42, 7.23, 40.62], [3.78, 6.3, 40.62], [0.72, 9.38, 40.61], [1.65, 4.16, 40.61], [1.19, 6.77, 40.12], [-2.72, 5.46, 39.24], [-0.12, 2.86, 39.24], [2.49, 5.46, 39.24], [-0.12, 8.07, 39.24], [3.79, 4.16, 38.36], [1.19, 1.56, 37.87], [1.18, 8.91, 37.87], [1.19, 4.63, 37.87], [-0.95, 6.76, 37.88], [3.33, 6.77, 37.88], [-1.42, 4.16, 37.38], [2.49, 2.86, 36.5], [-0.12, 0.26, 36.5], [-2.72, 2.86, 36.5], [-0.12, 5.46, 36.5], [1.18, 6.76, 35.62], [3.79, 4.16, 35.13], [-1.42, 2.02, 35.13], [-1.42, 6.3, 35.13], [0.72, 4.17, 35.12], [-3.56, 4.16, 35.12], [1.19, 1.56, 34.64], [2.45, 5.49, 33.78], [-0.09, 8.04, 33.73], [-2.71, 5.45, 33.76], [-0.14, 2.89, 33.8], [-1.42, 4.17, 32.91], [1.2, 6.74, 32.38], [1.17, 3.72, 32.44], [-4.01, 4.61, 32.34], [-0.99, 1.57, 32.47], [-1.85, 6.74, 32.32], [3.89, 4.06, 31.84], [-2.66, 2.83, 30.87], [-0.07, 5.39, 30.85], [2.39, 2.85, 31.14], [-0.13, 0.36, 31.15], [1.34, 1.38, 30.2], [-1.21, 3.94, 29.63], [3.82, 6.17, 29.74], [1.85, 4.06, 29.68], [1.17, 6.78, 29.41], [0.1, 2.61, 28.16], [2.34, 5.59, 28.24], [1.23, 4.41, 27.12], [3.84, 6.21, 27.08]], "relaxed_positions_A": [[0.88, 4.06, 7.47], [-0.88, 6.37, 7.47], [2.6, 2.6, 8.49], [-0.0, 0.0, 8.44], [3.92, 4.32, 9.34], [-3.93, 6.1, 9.34], [1.26, 3.45, 10.28], [-1.25, 6.97, 10.28], [-2.61, 5.21, 11.22], [0.0, 2.6, 11.22], [-0.8, 9.06, 12.19], [0.8, 1.36, 12.19], [-1.81, 6.55, 13.1], [1.81, 3.87, 13.1], [0.0, 0.0, 14.07], [2.6, 2.6, 14.07], [1.34, 1.81, 15.04], [-1.34, 8.61, 15.04], [-1.34, 6.01, 15.93], [1.34, 4.41, 15.93], [0.0, 2.6, 16.9], [-2.6, 5.21, 16.9], [-3.4, 6.47, 17.87], [3.4, 3.95, 17.87], [0.8, 3.95, 18.76], [-0.8, 6.47, 18.76], [2.6, 2.6, 19.72], [0.0, 0.0, 19.72], [3.95, 4.41, 20.69], [-3.95, 6.01, 20.69], [1.26, 3.39, 21.59], [-1.26, 7.01, 21.58], [-2.61, 5.2, 22.58], [0.0, 2.6, 22.56], [-0.8, 9.07, 23.5], [0.8, 1.33, 23.53], [-1.75, 6.53, 24.42], [1.81, 3.82, 24.37], [5.08, 5.19, 25.35], [-2.61, 7.77, 25.36], [1.45, 1.58, 26.35], [-1.37, 8.5, 26.35], [0.88, 9.27, 7.47], [-0.88, 1.16, 7.47], [2.6, 7.81, 8.49], [-0.0, 5.21, 8.44], [-1.29, 4.32, 9.34], [1.28, 6.1, 9.34], [1.26, 8.66, 10.28], [-1.25, 1.76, 10.28], [2.6, 5.21, 11.22], [0.0, 7.81, 11.22], [-0.8, 3.85, 12.19], [0.8, 6.57, 12.19], [3.4, 6.55, 13.1], [-3.4, 3.87, 13.1], [0.0, 5.21, 14.07], [-2.6, 2.6, 14.07], [1.34, 7.01, 15.04], [-1.34, 3.4, 15.04], [3.87, 6.01, 15.93], [-3.87, 4.41, 15.93], [0.0, 7.81, 16.9], [2.6, 5.21, 16.9], [1.81, 6.47, 17.87], [-1.81, 3.95, 17.87], [0.8, 9.16, 18.76], [-0.8, 1.26, 18.76], [-2.6, 2.6, 19.72], [0.0, 5.21, 19.72], [-1.26, 4.41, 20.69], [1.26, 6.01, 20.69], [1.27, 8.61, 21.6], [-1.25, 1.81, 21.58], [2.61, 5.21, 22.54], [-0.0, 7.81, 22.54], [-0.8, 3.88, 23.51], [0.82, 6.56, 23.5], [3.41, 6.61, 24.37], [-3.43, 3.87, 24.53], [0.09, 5.23, 25.31], [-2.54, 2.62, 25.45], [1.4, 7.11, 26.46], [-1.36, 3.62, 26.35], [1.21, 4.51, 48.5], [-1.11, 6.83, 48.5], [2.3, 2.71, 47.64], [0.09, 5.71, 47.44], [1.27, 6.88, 46.25], [3.53, 3.93, 46.13], [-1.47, 6.16, 45.98], [0.55, 4.14, 45.98], [1.03, 1.44, 45.54], [2.45, 5.41, 44.85], [-0.2, 8.06, 44.85], [-2.72, 5.59, 44.57], [-0.02, 2.89, 44.57], [-1.52, 4.09, 43.84], [1.16, 6.77, 43.33], [1.2, 3.75, 43.25], [-4.05, 4.63, 43.39], [-0.98, 1.56, 43.39], [-1.86, 6.81, 43.25], [3.79, 4.19, 42.8], [-2.76, 2.86, 41.98], [-0.1, 5.51, 41.94], [2.51, 2.91, 41.9], [-0.13, 0.27, 41.96], [1.18, 1.58, 41.07], [-1.42, 4.18, 40.58], [-1.42, 7.25, 40.58], [3.78, 6.32, 40.58], [0.71, 9.4, 40.57], [1.64, 4.18, 40.57], [1.18, 6.79, 40.09], [-2.73, 5.48, 39.21], [-0.12, 2.88, 39.21], [2.48, 5.49, 39.21], [-0.12, 8.09, 39.21], [3.78, 4.18, 38.32], [1.18, 1.58, 37.84], [1.17, 8.93, 37.83], [1.18, 4.65, 37.83], [-0.96, 6.78, 37.84], [3.32, 6.79, 37.84], [-1.42, 4.18, 37.35], [2.48, 2.88, 36.46], [-0.12, 0.28, 36.46], [-2.73, 2.88, 36.47], [-0.12, 5.49, 36.47], [1.18, 6.79, 35.58], [3.78, 4.18, 35.09], [-1.42, 2.05, 35.1], [-1.43, 6.32, 35.1], [0.71, 4.19, 35.09], [-3.57, 4.18, 35.09], [1.18, 1.58, 34.6], [2.45, 5.52, 33.75], [-0.1, 8.06, 33.69], [-2.72, 5.47, 33.72], [-0.15, 2.91, 33.77], [-1.43, 4.19, 32.87], [1.19, 6.77, 32.34], [1.16, 3.74, 32.41], [-4.02, 4.63, 32.3], [-0.99, 1.6, 32.43], [-1.86, 6.76, 32.29], [3.89, 4.07, 31.81], [-2.67, 2.86, 30.83], [-0.08, 5.41, 30.81], [2.39, 2.88, 31.1], [-0.15, 0.38, 31.11], [1.32, 1.41, 30.19], [-1.2, 3.95, 29.59], [3.82, 6.19, 29.7], [1.85, 4.07, 29.63], [1.18, 6.79, 29.38], [0.12, 2.61, 28.12], [2.34, 5.62, 28.19], [1.22, 4.42, 27.1], [3.85, 6.2, 27.05]], "largest_force_eV_per_A": 0.027}, "notes_on_the_results": {"warnings": ["In the slab of La₂Sn₂O₇, the elements' potentials have shifted from the bulk's by amounts that differ by 0.26 eV, and their mean places its edges.", "Alone, the slab of La₂Sn₂O₇ has states deep in its gap, as a face that isn't fully reconstructed does. Its bare levels, the dipole and the work may therefore be far from a real surface's, and so may the line-up where the crystals hardly bond.", "The comparison with measurements ranked the pairs of endings by their works of separation less the learned potential's costs of cutting their faces, and wasn't repeated with this ranking."], "why_null": "Values of other_endings that aren't known to be sound are left out."}, "run_times": ["structure search with the learned potential PET-MAD and D3 (161 atoms): 671 s on 16 vCPUs (AMD EPYC).", "r²SCAN+rVV10 potentials and edges of a bulk crystal in our DFT code, 2 runs (12 to 22 atoms): 6 to 7 s each on 16 vCPUs (AMD EPYC).", "HSE06 band edges of a bulk crystal in our DFT code (12 atoms): 10 s on 16 vCPUs (AMD EPYC).", "HSE06 band edges of a bulk crystal in our DFT code (22 atoms): 20 s on 60 vCPUs (AMD EPYC).", "r²SCAN+rVV10 relaxation of a slab in our DFT code, 7 runs (77 to 161 atoms): 41 to 896 s each on 16 vCPUs (AMD EPYC, Intel Xeon).", "r²SCAN+rVV10 single point of a slab in our DFT code, 7 runs (77 to 161 atoms): 42 to 548 s each on 16 vCPUs (AMD EPYC, Intel Xeon).", "r²SCAN+rVV10 single points of two or three slabs that differ in their far faces, for the ranking, in our DFT code, 2 runs (77 atoms): 128 to 154 s each on 16 vCPUs (Intel Xeon).", "HSE06 band edges of CaMoO₄, at listed points and over the zone, in our DFT code (12 atoms): 20 s on 16 vCPUs (AMD EPYC).", "HSE06 band edges of La₂Sn₂O₇, at listed points and over the zone, in our DFT code (22 atoms): 28 s on 16 vCPUs (AMD EPYC)."]}